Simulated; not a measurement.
{"property": "local vibrational modes of a defect", "host": "wurtzite ZnO", "formula": "ZnO", "defect": "N on a site of O", "symbol": "N_O", "charge": "-1", "space_group_of_the_host": "P6_3mc", "series": ["Local modes of an atom on a site of O in wurtzite ZnO", "Local modes of N_O in wurtzite ZnO, by charge", "Local modes of N_O(-1) across hosts"], "method": "Every value is calculated by DFT, and not measured, in the plane-wave PAW program VASP 6.6.1, and is in the meta-GGA r²SCAN unless it's under another method's name. The cell has 72 sites, on the lattice of r²SCAN in our DFT code, with one mean-value k-point, a cutoff of 500 eV and the PAW files N_GW_new, O_GW_new and Zn_GW. Its charge has a uniform background, and its forces no correction for that. Each run began with a rough one in PBEsol, from neutral atoms, whose mismatch in charge can set off a BRMIX warning there. The form and spin that it starts from were the lowest at this charge in HSE06, in a search of many sites, shapes and spins in our DFT code, on an earlier build, in which this charge is stable for some Fermi levels. That leaves out states whose carrier spreads into the host's bands. Such a search misses a lower form in about 4% of cases. r²SCAN relaxed that start, and moved the light atom (N#1) by ±0.02 Å along three axes. The other force constants began as the perfect supercell's in r²SCAN, with guessed springs for new bonds. Those that a local mode needs were then calculated, by further moves along it, until at least 95% of it lay along calculated moves. That analysis is by our own code. To compare methods, the screened hybrid HSE06 and the GGAs PBEsol and RPBE were each set to relax the defect in that cell, and to move it there along the highest of those modes, up to three (only the highest of a degenerate set), allowing for a small change in their shape. All keep that one lattice. Each method's own would change its values. There is no dispersion term, spin–orbit coupling, temperature or zero-point expansion of the lattice.", "lab_check": "For modes of heavier atoms, r²SCAN passed a check against 45 measured lines in semiconductors, with none in an oxide. It found no mode for one. Its harmonic values of the rest were 2.0% off on average and 9% at worst, and its changes between defects in one host were 8% off, with the right sign in 269 of the 270 that were over 3%. HSE06 was about 2% off, and PBEsol and RPBE 3 to 4% too low. Over both H and heavier atoms, 45 isotope shifts were 4.6% off. Most of the measured lines were read in abstracts, reviews and tables, and no mode in a gap of the host's bands was among them.", "known_error": "In 95 defects in oxides, nitrides and other crystals with wide gaps, a cell of about twice this size changed local modes by 0.5% on average and 2.6% at most, but for one that relaxed otherwise. A 2×2×2 k-mesh changed those of about 120 defects by 0.2% on average and 3% at most. Harder PAW files at 950 eV changed 115 defects' modes by 0.5% on average and 7% at most. Moving every atom changed three defects' by at most 0.2%. A mode near a band's edge can count as local in one cell and not in another, and one can be missed if it's weakly localised, above all in a gap, or if it lies mostly on a displaced neighbour. Under 1,000 cm⁻¹ HSE06's values, which come from its forces, are now and then rough. ", "definitions": "A local mode here lies outside the perfect crystal's phonon bands (over 1% above their top, or in a gap and 2.5% clear of them), and has at least 30% of its kinetic energy on the light atoms and their neighbours. The defect's other atoms may have modes of their own, which are given apart, and only where they were calculated and lie over 2% above the bands. The point group is that of the atoms within about 3 Å of the defect, to 0.05 Å. Modes that it makes degenerate are given as one, at their mean, since the cell's shape and its k-points can split them, and can lower the point group too. Wavenumbers are harmonic unless they're called anharmonic, and are for each element's commonest isotope. Whether a mode shows in infrared absorption or Raman scattering isn't calculated. A light atom's force constants and own wavenumbers are with every other atom held, along its three principal axes, and aren't lines of a spectrum. Its quartiles are those of the wavenumbers among which its kinetic energy along that axis is shared once all atoms move. Inside the host's bands these are rough, since they rest mostly on the perfect crystal's force constants, and are no sharp lines. A small v is a vacancy.", "structure_in_r²SCAN": {"shape": "One N lies on a 4-fold site of O, with 4 Zn at 1.91 to 1.92 Å.", "point_group": "C3v", "atoms_Å": {"N#1": "0.000 0.000 0.000", "Zn#2": "0.002 -1.811 0.600", "Zn#3": "-1.565 0.907 0.603", "Zn#4": "1.566 0.906 0.604", "Zn#5": "-0.001 -0.006 -1.916"}, "largest_force_left_eV/Å": 0.009}, "electrons_in_r²SCAN": {"net_spin_μB": 0, "least_gap_within_one_spin_at_the_k_point_eV": 1.84, "energies_of_other_net_spins_above_it_unrelaxed_eV": {"2 μB": 1.98}}, "top_of_the_host's_phonon_bands_in_r²SCAN": "584 cm⁻¹, from the force constants of a perfect cell of 140 sites. Those lack the long-range field of the longest longitudinal optical waves, which may lie higher, or in a gap. Without that field a gap among the optical bands can also close, and a mode in it then isn't listed.", "local_modes": [{"r²SCAN_wavenumber_cm⁻¹": 646, "degeneracy": 2, "split_in_this_cell_into_cm⁻¹": [646, 646], "lies": "11% above the host's phonon bands", "shares_of_its_kinetic_energy": {"N#1": 0.83, "Zn#3": 0.03, "Zn#4": 0.03, "Zn#2": 0.03}, "isotopes_in_r²SCAN": [{"change": "¹⁵N in place of ¹⁴N at N#1", "wavenumber_cm⁻¹": 628, "shift_cm⁻¹": -18.0}], "by_method_cm⁻¹": {"r²SCAN": 646, "HSE06": 658, "PBEsol": 629, "RPBE": 642}, "methods'_range_as_%_of_their_mean": 4.5}, {"r²SCAN_wavenumber_cm⁻¹": 627, "degeneracy": 1, "lies": "7% above the host's phonon bands", "motion": "It mainly stretches Zn#5–N#1.", "shares_of_its_kinetic_energy": {"N#1": 0.81, "Zn#5": 0.06}, "moves_for_a_longest_of_1": {"N#1": "-0.02 -0.06 1.00", "Zn#2": "0.00 0.05 -0.02", "Zn#5": "0.00 0.00 -0.12"}, "changes_of_bonds_with_those_moves": {"N#1–Zn#4": -0.31, "N#1–Zn#3": -0.35, "N#1–Zn#2": -0.42, "N#1–Zn#5": 1.12}, "direction_of_N#1's_move": "4° from the c axis", "isotopes_in_r²SCAN": [{"change": "¹⁵N in place of ¹⁴N at N#1", "wavenumber_cm⁻¹": 610, "shift_cm⁻¹": -16.9}], "by_method_cm⁻¹": {"r²SCAN": 627, "HSE06": 636, "PBEsol": 609, "RPBE": 622}, "methods'_range_as_%_of_their_mean": 4.4}, {"r²SCAN_wavenumber_cm⁻¹": 279, "degeneracy": 1, "lies": "in the gap between the host's phonon bands, from 269 to 379 cm⁻¹", "motion": "It's mostly a motion of other atoms, with under a tenth of its kinetic energy on N#1.", "shares_of_its_kinetic_energy": {"Zn#4": 0.19, "Zn#2": 0.18, "Zn#3": 0.18, "Zn#5": 0.17}, "moves_for_a_longest_of_1": {"N#1": "0.02 0.00 0.05", "Zn#2": "-0.06 -0.93 0.30", "Zn#3": "-0.82 0.42 0.28", "Zn#4": "0.82 0.50 0.27", "Zn#5": "0.01 0.00 -0.93"}, "changes_of_bonds_with_those_moves": {"N#1–Zn#4": 0.97, "N#1–Zn#3": 0.96, "N#1–Zn#2": 0.96, "N#1–Zn#5": 0.98}, "by_method_cm⁻¹": {"r²SCAN": 279, "HSE06": 285, "PBEsol": 272, "RPBE": 278}, "methods'_range_as_%_of_their_mean": 4.6}], "light_atoms_in_r²SCAN": [{"atom": "N#1", "neighbours_Å": {"Zn#4": 1.907, "Zn#3": 1.907, "Zn#2": 1.907, "Zn#5": 1.916}, "principal_axes": [{"axis": "-0.28 0.96 0.05", "force_constant_eV/Å²": 18.9, "own_wavenumber_cm⁻¹": 605, "quartiles_cm⁻¹": [650, 650, 650]}, {"axis": "0.96 0.28 0.04", "force_constant_eV/Å²": 18.8, "own_wavenumber_cm⁻¹": 604, "quartiles_cm⁻¹": [650, 650, 650]}, {"axis": "-0.02 -0.06 1.00", "force_constant_eV/Å²": 17.5, "own_wavenumber_cm⁻¹": 583, "quartiles_cm⁻¹": [630, 630, 630]}]}], "bonds_by_method_Å": {"mean from N#1 to Zn#4, Zn#3, Zn#2 and Zn#5": {"r²SCAN": 1.909, "HSE06": 1.909, "PBEsol": 1.906, "RPBE": 1.907}}, "host_crystal": {"primitive_cell_Å": ["3.2354 0.0000 0.0000", "-1.6177 2.8020 0.0000", "0.0000 0.0000 5.2115"], "supercell_matrices": {"72 sites": [[-1, -3, -1], [1, 3, -1], [3, 0, -1]]}}, "run_times": ["r²SCAN relaxation, force constants and local modes, in VASP, in the small cell (72 atoms): 2,495 s on 16 vCPUs (AMD EPYC).", "HSE06 relaxation and displacements, in VASP, in the small cell (72 atoms): 2,563 s on 32 vCPUs (AMD EPYC).", "PBEsol relaxation and displacements, in VASP, in the small cell (72 atoms): 413 s on 16 vCPUs (AMD EPYC).", "RPBE relaxation and displacements, in VASP, in the small cell (72 atoms): 692 s on 16 vCPUs (AMD EPYC).", "r²SCAN single point at another spin, in VASP, in the small cell (72 atoms): 349 s on 16 vCPUs (AMD EPYC)."]}